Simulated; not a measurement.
{"material": "I4/mmm TiH₂(101) on Fm-3m Rb₂O(111)", "family": "metals on semiconductors and insulators", "design": {"substrate": "Rb2O", "film": "TiH2", "fit": 1}, "method": "One abrupt interface between two stoichiometric slabs in vacuum, at 0 K, with the film strained to the substrate. Indices are on the axes of each space group's standard setting. Each crystal was relaxed beforehand in r²SCAN+rVV10 in VASP. The learned potential PET-MAD ranked its faces and endings, and with D3 chose the arrangement, and but for magnetic metals and some other magnets set the film's thinning and inner displacements and each slab's far face, which DFT holds as they are. r²SCAN+rVV10 in our DFT code (PAW, 480 eV, dipole correction) relaxed up to 6 Å on each side of the interface, and the same atoms of each slab alone, for up to three pairs of endings. The values are those of the pair with the highest work of separation less the cost of its two cuts, which is the potential's less what the bare slabs gain in DFT. Band edges are those of the unstrained bulk crystals in HSE06, plus any spin–orbit shift from r²SCAN in VASP, lined up by the atoms' potentials in each slab's middle, and followed to the interface along any field there.", "check_against_measurements": {"summary": "The barriers were compared with published measurements on 249 pairs, whatever face was measured and with a pair's two barriers related by its measured gap, and were 0.45 eV off for electrons and 0.53 for holes (root mean square), with the largest misses on wide gaps. Their differences between two substrates under one metal beat predicting none, though for electrons only narrowly without the gaps of over 5 eV, but those between two metals on one substrate didn't: they were 0.44 eV off against 0.38, though 70% of those measured at 0.2 eV or more had the right sign. The works were compared with those of 62 pairs, mostly from liquid drops on ceramics or glass and then raised by 28% (the median by which the solid metals' calculated surface energies exceed their liquids' measured surface tensions), and were 0.76 J/m² too high on average, most of all on nitrides, SiC and diamond, and their differences were worse than predicting none (1.04 against 0.54 J/m²). The dipole is unchecked. Where two metals' barriers were calculated to differ by 0.65 eV or more, the measured difference was typically a third of that, so a ranking of metals is the calculation's, and may not hold in real contacts. The 25 electron barriers that were calculated at 0.6 eV or less, with 1.5 eV or more for holes, were 0.5 eV too low on average. About a fifth of the library was added after this comparison: most of its magnets, ordered alloys and semimetals, every crystal of over 24 atoms, and those with Pr, Nd or a noble gas. Eleven electron barriers with those metals, seven of them Cr's, were then 0.77 eV off, or 0.43 without Cr on BN, which was 2.2 eV too low. Three more were stopped unfinished.", "properties": {"electron barrier": {"bar": "missed, with an error in a change of substrate of 0.63 eV, against a bar of 0.40 and 1.31 for predicting no change", "least_change_taken_as_resolved": "0.65 eV"}, "hole barrier": {"bar": "missed, with an error in a change of substrate of 0.80 eV, against a bar of 0.40 and 1.71 for predicting no change", "least_change_taken_as_resolved": "0.8 eV"}}, "failed": {"a barrier's change between two metals on one substrate": "an error of 0.44 eV, against a bar of 0.40 and 0.38 for predicting no change", "work of separation": "an error in a change of 1.04 J/m², against a bar of 0.45 and 0.54 for predicting no change"}}, "known_limit": "Against measurements of liquid metals on crystals with a gap, this method's works of separation did worse than predicting no change. They are those of ideal, clean faces, and can be many times the measured ones, above all on diamond, SiC and nitrides. Our DFT code often warns that a k-mesh, which is shifted off Γ, lacks the crystal's symmetry. For 107 bulk crystals with that warning, the HSE06 gaps were within 0.1 eV of VASP's. Its effect on the slabs is untested.", "warnings": ["Nothing tests how far the two crystals would react in time, or whether this interface could be grown. Other faces, endings or oxygen contents can give very different values."], "caution": "Some of these results are doubtful; see the notes after them.", "substrate": {"formula": "Rb2O", "space_group": "Fm-3m", "lattice_lengths_A": [6.706, 6.706, 6.706], "face": "(111)", "cells_in_the_ending": 1, "outer_planes_before_relaxing": "Rb, O at 1.0 Å, Rb at 1.9 Å", "on_the_relaxed_bare_face": "each element's outermost atom lies at a depth of 0.0 Å for Rb and 1.1 Å for O", "hse06_gap_eV": 2.75, "r2scan_rvv10_gap_without_spin_orbit_coupling_eV": 1.77, "spin_orbit_coupling_included": true, "bare_ionisation_energy_eV": 2.36, "bare_electron_affinity_eV": -0.39}, "film": {"formula": "TiH2", "space_group": "I4/mmm", "lattice_lengths_A": [3.194, 3.194, 4.168], "face": "(101)", "cells_in_the_ending": 1, "outer_planes_before_relaxing": "H, Ti at 0.6 Å, H at 1.3 Å, H at 2.5 Å", "on_the_relaxed_bare_face": "each element's outermost atom lies at a depth of 0.0 Å for H and 0.8 Å for Ti", "note": "The lattice lengths are the unstrained crystal's, and the bare levels the strained film's.", "bare_work_function_eV": 4.17}, "fit": "7 cells of TiH₂(101) on 3 of Rb₂O(111), with [31-3] along [1-21], in 58.4 Å² and 129 atoms; the film is strained by +2.4% and −2.8% in the plane and +0.1% along its normal", "values": {"electron_barrier_eV": 2.02, "hole_barrier_eV": 0.73, "work_of_separation_J_per_m2": 0.42, "shortest_distance_across_A": 2.95, "interface_dipole_eV": 2.53}, "standard_errors": {}, "definitions": {"electron_barrier_eV": "The substrate's conduction edge less the Fermi level.", "hole_barrier_eV": "The Fermi level less the substrate's valence edge.", "work_of_separation_J_per_m2": "The energy to part the interface into two relaxed slabs, with the film still strained.", "shortest_distance_across_A": "The shortest distance between an atom of the substrate and one of the film.", "interface_dipole_eV": "How far joining raises the film's levels against the substrate's, from where a common vacuum level puts them."}, "search": ["the learned potential PET-MAD, with D3's dispersion, relaxed 32 placings, and has a work of separation of 0.47 J/m² for this one", "Rb₂O ends, before relaxing and in one cell of its face, in Rb, O at 1.0 Å, Rb at 1.9 Å", "TiH₂ ends, before relaxing and in one cell of its face, in H, Ti at 0.6 Å, H at 1.3 Å, H at 2.5 Å"], "other_endings": [], "bonding": "shortest distance across 2.95 Å (H–Rb, the film's atom first); contacts within 1.17 times their covalent radii and 0.7 Å of both atoms' shortest: none", "structure": {"cell_A": [[0.0, 8.213, 0.0], [-7.113, -4.106, 0.0], [0.0, 0.0, 43.2]], "symbols": "Rb O Rb Rb O Rb Rb O Rb Rb O Rb Rb O Rb Rb O Rb Rb O Rb Rb O Rb Rb O Rb Rb O Rb Rb O Rb Rb O Rb Rb O Rb Rb O Rb Rb O Rb H Ti H H Ti H H Ti H H Ti H H Ti H H Ti H H Ti H H Ti H H Ti H H Ti H H Ti H H Ti H H Ti H H Ti H H Ti H H Ti H H Ti H H Ti H H Ti H H Ti H H Ti H H Ti H H Ti H H Ti H H Ti H H Ti H H Ti H H Ti H", "substrate_atoms": 45, "positions_from_the_learned_potential_A": [[-2.37, 1.36, 6.68], [-4.75, 2.74, 7.84], [-4.74, -0.0, 8.79], [-4.74, 2.74, 10.76], [-4.74, -0.0, 11.74], [-2.37, 1.37, 12.71], [-4.74, -0.0, 14.64], [-2.37, 1.37, 15.61], [-4.74, 2.74, 16.58], [-2.37, 1.37, 18.51], [-4.74, 2.74, 19.48], [-4.74, -0.0, 20.52], [-4.74, 2.74, 22.49], [-4.76, -0.01, 23.31], [-2.36, 1.39, 24.56], [-4.74, 5.47, 6.68], [-0.01, 2.74, 7.84], [-7.11, 4.1, 8.79], [-7.11, -1.37, 10.76], [-7.11, 4.11, 11.74], [-4.74, 5.48, 12.71], [-7.11, 4.11, 14.64], [-4.74, 5.48, 15.61], [-7.11, -1.37, 16.58], [-4.74, 5.48, 18.51], [0.0, 2.74, 19.48], [-0.01, -0.0, 20.54], [-7.11, -1.37, 22.49], [-0.01, 0.01, 23.33], [-4.79, 5.44, 24.58], [-7.11, 1.36, 6.68], [-2.38, -1.37, 7.84], [-2.37, 4.1, 8.79], [-2.37, 6.84, 10.76], [-2.37, 4.11, 11.74], [-7.11, 1.37, 12.71], [-2.37, 4.11, 14.64], [-7.11, 1.37, 15.61], [-2.37, 6.84, 16.58], [-7.11, 1.37, 18.51], [-2.37, -1.37, 19.48], [-2.36, 4.12, 20.52], [-2.39, -1.37, 22.54], [-2.37, 4.09, 23.31], [-7.09, 1.37, 24.56], [-4.21, -0.68, 36.52], [-3.87, 5.78, 35.74], [-4.54, 1.08, 35.15], [-3.86, 5.74, 33.9], [-4.53, 1.04, 33.24], [-4.19, -0.73, 32.62], [-4.53, 1.01, 31.34], [-4.19, -0.75, 30.73], [-3.85, 5.7, 30.07], [-4.2, -0.76, 28.81], [-5.88, -0.18, 28.2], [-4.52, 1.01, 27.39], [-2.17, 5.19, 36.52], [-1.84, 3.43, 35.74], [-2.51, -1.26, 35.15], [-1.83, 3.39, 33.9], [-2.5, -1.31, 33.24], [-2.16, 5.14, 32.62], [-2.5, -1.34, 31.34], [-2.16, 5.12, 30.73], [-1.82, 3.36, 30.04], [-2.16, 5.11, 28.81], [-3.85, 5.69, 28.23], [-2.5, -1.34, 27.39], [-0.14, 2.84, 36.52], [-6.92, -3.02, 35.74], [-0.48, 4.6, 35.15], [-6.91, -3.06, 33.9], [-0.47, 4.56, 33.24], [-0.13, 2.79, 32.62], [-0.46, 4.53, 31.34], [-0.13, 2.77, 30.72], [-6.9, -3.1, 30.04], [-0.13, 2.76, 28.79], [-1.82, 3.36, 28.19], [-0.46, 4.55, 27.39], [-1.16, -0.09, 36.52], [-0.82, 6.36, 35.74], [-1.5, 1.67, 35.15], [-0.81, 6.33, 33.9], [-1.49, 1.62, 33.24], [-1.14, -0.14, 32.62], [-1.48, 1.6, 31.34], [-1.14, -0.16, 30.73], [-0.8, 6.29, 30.07], [-1.15, -0.16, 28.81], [-2.85, 0.42, 28.22], [-1.5, 1.58, 27.38], [-6.24, 1.67, 36.52], [-5.9, -0.09, 35.74], [-6.58, 3.43, 35.15], [-5.89, -0.13, 33.9], [-6.57, 3.38, 33.24], [-6.22, 1.62, 32.62], [-6.56, 3.36, 31.34], [-6.22, 1.59, 30.72], [-5.88, -0.17, 30.05], [-6.22, 1.59, 28.8], [-0.81, 6.29, 28.22], [-6.56, 3.34, 27.39], [-5.22, 4.6, 36.52], [-4.88, 2.85, 35.74], [-5.56, -1.85, 35.15], [-4.87, 2.81, 33.9], [-5.55, -1.9, 33.24], [-5.21, 4.55, 32.62], [-5.55, -1.92, 31.34], [-5.21, 4.53, 30.72], [-4.87, 2.77, 30.05], [-5.22, 4.53, 28.79], [-6.91, -3.11, 28.19], [-5.53, -1.94, 27.38], [-3.19, 2.26, 36.52], [-2.85, 0.5, 35.74], [-3.53, 4.01, 35.15], [-2.84, 0.46, 33.9], [-3.52, 3.97, 33.24], [-3.18, 2.2, 32.62], [-3.52, 3.94, 31.34], [-3.18, 2.19, 30.72], [-2.84, 0.42, 30.07], [-3.17, 2.18, 28.8], [-4.87, 2.77, 28.2], [-3.52, 3.95, 27.38]], "relaxed_positions_A": [[-2.37, 1.36, 6.68], [-4.75, 2.74, 7.84], [-4.74, -0.0, 8.79], [-4.74, 2.74, 10.76], [-4.74, 0.0, 11.74], [-2.37, 1.37, 12.71], [-4.74, 0.0, 14.64], [-2.37, 1.37, 15.61], [-4.74, 2.74, 16.58], [-2.37, 1.37, 18.51], [-4.74, 2.74, 19.48], [-4.74, -0.01, 20.47], [-4.74, 2.73, 22.44], [-4.75, 0.0, 23.26], [-2.39, 1.38, 24.54], [-4.74, 5.47, 6.68], [-0.01, 2.74, 7.84], [-7.11, 4.1, 8.79], [-7.11, -1.37, 10.76], [-7.11, 4.11, 11.74], [-4.74, 5.48, 12.71], [-7.11, 4.11, 14.64], [-4.74, 5.48, 15.61], [-7.11, -1.37, 16.58], [-4.74, 5.48, 18.51], [0.0, 2.74, 19.48], [-0.01, -0.0, 20.48], [-7.11, -1.37, 22.47], [0.01, 0.0, 23.27], [-4.76, 5.44, 24.55], [-7.11, 1.36, 6.68], [-2.38, -1.37, 7.84], [-2.37, 4.1, 8.79], [-2.37, 6.84, 10.76], [-2.37, 4.11, 11.74], [-7.11, 1.37, 12.71], [-2.37, 4.11, 14.64], [-7.11, 1.37, 15.61], [-2.37, 6.84, 16.58], [-7.11, 1.37, 18.51], [-2.37, -1.37, 19.48], [-2.37, 4.11, 20.48], [-2.38, -1.38, 22.49], [-2.37, 4.09, 23.26], [-7.09, 1.37, 24.55], [-4.25, -0.57, 36.58], [-3.91, 5.88, 35.8], [-4.58, 1.19, 35.21], [-3.9, 5.84, 33.96], [-4.58, 1.14, 33.3], [-4.23, -0.62, 32.68], [-4.54, 1.06, 31.39], [-4.2, -0.72, 30.76], [-3.86, 5.72, 30.08], [-4.19, -0.79, 28.81], [-5.88, -0.21, 28.17], [-4.51, 0.97, 27.32], [-2.21, 5.29, 36.58], [-1.88, 3.54, 35.8], [-2.55, -1.16, 35.21], [-1.87, 3.5, 33.96], [-2.54, -1.2, 33.3], [-2.2, 5.24, 32.68], [-2.51, -1.29, 31.39], [-2.16, 5.15, 30.76], [-1.82, 3.38, 30.06], [-2.15, 5.08, 28.81], [-3.84, 5.65, 28.2], [-2.49, -1.38, 27.33], [-0.18, 2.95, 36.58], [-6.96, -2.92, 35.8], [-0.52, 4.71, 35.21], [-6.95, -2.96, 33.96], [-0.51, 4.66, 33.3], [-0.17, 2.89, 32.68], [-0.47, 4.58, 31.39], [-0.13, 2.8, 30.75], [-6.9, -3.07, 30.06], [-0.12, 2.73, 28.79], [-1.81, 3.32, 28.17], [-0.45, 4.5, 27.34], [-1.2, 0.01, 36.58], [-0.86, 6.47, 35.8], [-1.54, 1.77, 35.21], [-0.85, 6.43, 33.96], [-1.53, 1.73, 33.3], [-1.19, -0.04, 32.68], [-1.49, 1.65, 31.39], [-1.15, -0.13, 30.76], [-0.81, 6.31, 30.08], [-1.14, -0.19, 28.8], [-2.84, 0.38, 28.19], [-1.48, 1.55, 27.34], [-6.28, 1.77, 36.58], [-5.94, 0.02, 35.8], [-6.62, 3.53, 35.21], [-5.93, -0.02, 33.96], [-6.61, 3.49, 33.3], [-6.27, 1.72, 32.68], [-6.57, 3.4, 31.39], [-6.22, 1.63, 30.76], [-5.89, -0.14, 30.06], [-6.21, 1.56, 28.8], [-0.8, 6.25, 28.2], [-6.55, 3.3, 27.32], [-5.26, 4.71, 36.58], [-4.93, 2.95, 35.8], [-5.6, -1.75, 35.21], [-4.91, 2.91, 33.96], [-5.59, -1.79, 33.3], [-5.25, 4.65, 32.68], [-5.56, -1.88, 31.39], [-5.21, 4.56, 30.76], [-4.87, 2.79, 30.06], [-5.2, 4.49, 28.8], [-6.89, -3.15, 28.17], [-5.52, -1.97, 27.34], [-3.23, 2.36, 36.58], [-2.89, 0.6, 35.8], [-3.57, 4.12, 35.21], [-2.88, 0.56, 33.96], [-3.56, 4.08, 33.3], [-3.22, 2.31, 32.68], [-3.52, 3.99, 31.39], [-3.18, 2.22, 30.76], [-2.84, 0.45, 30.08], [-3.17, 2.15, 28.8], [-4.86, 2.73, 28.17], [-3.51, 3.91, 27.32]], "largest_force_eV_per_A": 0.021}, "notes_on_the_results": {"warnings": ["Alone, the slab of Rb₂O has states deep in its gap, as a face that isn't fully reconstructed does. Its bare levels, the dipole and the work may therefore be far from a real surface's, and so may the line-up where the crystals hardly bond."]}, "run_times": ["structure search with the learned potential PET-MAD and D3 (129 atoms): 216 s on 16 vCPUs (AMD EPYC).", "r²SCAN+rVV10 potentials and edges of a bulk crystal in our DFT code (3 atoms): 9 s on 16 vCPUs (Intel Xeon).", "HSE06 band edges of a bulk crystal in our DFT code (3 atoms): 5 s on 16 vCPUs (AMD EPYC).", "r²SCAN+rVV10 relaxation of a slab in our DFT code, 3 runs (45 to 129 atoms): 20 to 160 s each on 16 vCPUs (AMD EPYC).", "r²SCAN+rVV10 single point of a slab in our DFT code, 3 runs (45 to 129 atoms): 48 to 279 s each on 16 vCPUs (AMD EPYC)."]}